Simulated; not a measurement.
{"material": "Fm-3m Li₂Se(110) on P3₁21 GeO₂(10-11)", "family": "junctions of semiconductors and insulators", "design": {"substrate": "GeO2 P3_121", "film": "Li2Se", "fit": 1}, "method": "One abrupt interface between two stoichiometric slabs in vacuum, at 0 K, with the film strained to the substrate. Indices are on the axes of each space group's standard setting. Each crystal was relaxed beforehand in r²SCAN+rVV10 in VASP. The learned potential PET-MAD ranked its faces and endings, and with D3 chose the arrangement, and but for magnetic metals and some other magnets set the film's thinning and inner displacements and each slab's far face, which DFT holds as they are. r²SCAN+rVV10 in our DFT code (PAW, 480 eV, dipole correction) relaxed up to 6 Å on each side of the interface, and the same atoms of each slab alone, for up to three pairs of endings. The values are those of the pair with the highest work of separation less the cost of its two cuts, which is the potential's less what the bare slabs gain in DFT. That pair's bare substrate is then looked up in a table, made once beforehand, of the slabs that this library's calculations relaxed for the same cut of that face. The lowest in the same cell and on the same k-mesh is taken, unless one on another mesh, or in a smaller cell that tiles this one, is clearly lower. Any with more paired anions is passed over. The table's slab is run as it stands, in this cell and on this k-mesh, and here it's 0.40 J/m² lower than the search's own. So the work of separation, the substrate's bare levels and the dipole are that slab's. The bare film is the search's own, and may not be its lowest. The field that carries the joined cell's band edges to the interface is still fitted with the search's own slab. Band edges are those of the unstrained bulk crystals in HSE06, plus any spin–orbit shift, lined up by the atoms' potentials in each slab's middle, and followed to the interface along any field there. The spin–orbit shifts of GeO₂ and Li₂Se are from r²SCAN in VASP.", "check_against_measurements": {"summary": "The valence offsets were compared with published measurements on 103 pairs, whatever face was measured, and the conduction offsets on 40, many of them derived from measured gaps. They were 0.91 and 0.93 eV off (root mean square). Half of the valence offsets were within 0.38 eV, but 19 missed by over 1 eV, and the worst by 3.9 eV. Sorted afterwards, those with a face that is said to be made neutral by a partly filled plane, or with a warning of a field, did no better than predicting no change, and those with a gap of over 6 eV were about 1.2 eV off. The work and the dipole are unchecked. About a fifth of the library was added after this comparison: most of its magnets, ordered alloys and semimetals, every crystal of over 24 atoms, and those with Pr, Nd or a noble gas.", "properties": {"valence offset": {"bar": "missed, with a mean error in a change of 0.92 eV, against a bar of 0.35 and 1.76 for predicting no change", "least_change_taken_as_resolved": "0.95 eV"}, "conduction offset": {"bar": "missed, with a mean error in a change of 0.70 eV, against a bar of 0.35 and 1.42 for predicting no change", "least_change_taken_as_resolved": "0.95 eV"}}}, "known_limit": "Our DFT code often warns that a k-mesh, which is shifted off Γ, lacks the crystal's symmetry. For 107 bulk crystals with that warning, the HSE06 gaps were within 0.1 eV of VASP's. Its effect on the slabs is untested.", "warnings": ["Nothing tests how far the two crystals would react in time, or whether this interface could be grown. Other faces, endings or oxygen contents can give very different values."], "caution": "Some of these results are doubtful; see the notes after them.", "substrate": {"formula": "GeO2", "space_group": "P3_121", "lattice_lengths_A": [4.927, 4.927, 5.651], "face": "(10-11)", "cells_in_the_ending": 1, "outer_planes_before_relaxing": "O, GeO at 0.9 Å, GeO₂ at 1.3 Å, GeO at 1.8 Å", "on_the_relaxed_bare_face": "each element's outermost atom lies at a depth of 0.0 Å for O and 1.1 Å for Ge", "hse06_gap_eV": 5.43, "r2scan_rvv10_gap_without_spin_orbit_coupling_eV": 4.14, "spin_orbit_coupling_included": true, "bare_ionisation_energy_eV": 9.54, "bare_electron_affinity_eV": 4.1}, "film": {"formula": "Li2Se", "space_group": "Fm-3m", "lattice_lengths_A": [5.954, 5.954, 5.954], "face": "(110)", "cells_in_the_ending": 1, "outer_planes_before_relaxing": "Li₂Se, Li₂Se at 2.1 Å", "on_the_relaxed_bare_face": "each element's outermost atom lies at a depth of 0.0 Å for Se and 0.1 Å for Li", "note": "The lattice lengths are the unstrained crystal's, and the bare levels the strained film's.", "hse06_gap_eV": 3.68, "r2scan_rvv10_gap_without_spin_orbit_coupling_eV": 3.4, "spin_orbit_coupling_included": true, "bare_ionisation_energy_eV": 5.79, "bare_electron_affinity_eV": 2.11}, "fit": "4 cells of Li₂Se(110) on 3 of GeO₂(10-11), with [1-1-2] along [2-1-1-3], in 104.7 Å² and 270 atoms; the film is strained by +3.0% and +1.4% in the plane and −0.7% along its normal", "values": {"valence_offset_eV": 3.24, "conduction_offset_eV": 1.48, "work_of_separation_J_per_m2": 0.93, "shortest_distance_across_A": 1.76, "interface_dipole_eV": -0.51, "alignment": "staggered (type II), with the lower conduction edge in GeO₂ and the higher valence edge in Li₂Se"}, "standard_errors": {}, "definitions": {"valence_offset_eV": "The film's valence edge less the substrate's.", "conduction_offset_eV": "The film's conduction edge less the substrate's.", "work_of_separation_J_per_m2": "The energy to part the interface into two relaxed slabs, with the film still strained.", "shortest_distance_across_A": "The shortest distance between an atom of the substrate and one of the film.", "interface_dipole_eV": "How far joining raises the film's levels against the substrate's, from where a common vacuum level puts them."}, "search": ["the learned potential PET-MAD, with D3's dispersion, relaxed 32 placings, and has a work of separation of 1.40 J/m² for this one, against its own bare slabs", "GeO₂ ends, before relaxing and in one cell of its face, in O, GeO at 0.9 Å, GeO₂ at 1.3 Å, GeO at 1.8 Å", "Li₂Se ends, before relaxing and in one cell of its face, in Li₂Se, Li₂Se at 2.1 Å"], "other_endings": [], "bonding": "shortest distance across 1.76 Å (Li–O, the film's atom first); contacts within 1.17 times their covalent radii and 0.7 Å of both atoms' shortest: Li–O 12.4 per nm² at 1.76–2.18 Å, Se–Ge 2.9 per nm² at 2.26–2.29 Å", "structure": {"cell_A": [[2.464, 7.081, 0.0], [-12.319, 7.081, 0.0], [0.0, 0.0, 51.2]], "symbols": "O O Ge O Ge O Ge O O O O Ge O Ge O Ge O O O O Ge O Ge O Ge O O O O Ge O Ge O Ge O O O O Ge O Ge O Ge O O O O Ge O Ge O Ge O O O O Ge O Ge O Ge O O O O Ge O Ge O Ge O O O O Ge O Ge O Ge O O O O Ge O Ge O Ge O O O O Ge O Ge O Ge O O O O Ge O Ge O Ge O O O O Ge O Ge O Ge O O O O Ge O Ge O Ge O O O O Ge O Ge O Ge O O O O Ge O Ge O Ge O O O O Ge O Ge O Ge O O O O Ge O Ge O Ge O O Li Li Se Li Li Se Li Li Se Li Li Se Li Li Se Li Li Se Li Li Se Li Li Se Li Li Se Li Li Se Li Li Se Li Li Se Li Li Se Li Li Se Li Li Se Li Li Se Li Li Se Li Li Se Li Li Se Li Li Se Li Li Se Li Li Se Li Li Se Li Li Se Li Li Se Li Li Se Li Li Se Li Li Se Li Li Se Li Li Se Li Li Se Li Li Se Li Li Se Li Li Se Li Li Se Li Li Se", "substrate_atoms": 162, "positions_from_the_learned_potential_A": [[-5.87, 9.01, 6.68], [-7.84, 11.11, 7.39], [-3.44, 7.06, 8.78], [-7.54, 5.78, 7.97], [-6.79, 9.74, 7.83], [-10.03, 6.81, 8.52], [-8.39, 12.34, 8.42], [-3.0, 8.7, 8.83], [-5.99, 10.43, 9.31], [-8.42, 11.88, 10.13], [-8.05, 6.72, 10.73], [-6.24, 9.83, 10.91], [-5.39, 8.3, 11.21], [-7.05, 5.28, 11.37], [-7.82, 9.54, 11.59], [-3.77, 8.08, 11.8], [-5.66, 11.13, 11.94], [-8.56, 12.86, 12.73], [-3.63, 7.54, 13.44], [-5.66, 9.28, 14.22], [-8.75, 12.38, 14.4], [-7.95, 10.85, 14.69], [-4.66, 7.95, 14.78], [-7.95, 5.05, 14.88], [-6.29, 10.6, 15.17], [-10.59, 6.62, 15.34], [-3.63, 8.36, 16.13], [-6.1, 10.12, 16.84], [-8.13, 11.85, 17.63], [-3.83, 7.87, 17.8], [-7.95, 6.34, 18.09], [-7.13, 10.52, 18.19], [-5.49, 7.62, 18.29], [-8.75, 13.17, 18.57], [-3.2, 9.2, 18.75], [-6.1, 10.93, 19.54], [-8.56, 12.69, 20.25], [-3.23, 7.36, 21.06], [-6.28, 10.45, 21.2], [-5.48, 8.94, 21.59], [-7.06, 5.96, 21.66], [-7.94, 10.21, 21.68], [-3.81, 8.71, 22.01], [-8.11, 4.67, 22.17], [-8.27, 13.12, 22.87], [-3.59, 8.27, 23.69], [-5.32, 10.22, 24.66], [-8.56, 12.96, 24.57], [-7.8, 11.56, 25.33], [-4.48, 8.72, 25.12], [-7.89, 5.83, 25.55], [-6.09, 11.27, 25.83], [-5.8, 7.57, 25.57], [-3.63, 8.6, 26.58], [-10.79, 9.01, 6.68], [-0.45, 4.03, 7.39], [-8.36, 7.06, 8.78], [-10.0, 12.87, 7.97], [0.6, 2.66, 7.83], [-0.18, 6.81, 8.52], [-1.0, 5.26, 8.42], [-7.93, 8.7, 8.83], [-10.92, 10.43, 9.31], [-1.03, 4.8, 10.13], [1.8, 6.72, 10.73], [-11.16, 9.83, 10.91], [-10.31, 8.3, 11.21], [-9.51, 12.36, 11.37], [-0.42, 2.46, 11.59], [-8.7, 8.08, 11.8], [-10.59, 11.13, 11.94], [-1.17, 5.78, 12.73], [-8.56, 7.54, 13.44], [-10.59, 9.28, 14.22], [-1.36, 5.3, 14.4], [-0.56, 3.77, 14.69], [-9.59, 7.95, 14.78], [-10.41, 12.13, 14.88], [1.1, 3.52, 15.17], [-0.74, 6.62, 15.34], [-8.56, 8.36, 16.13], [-11.02, 10.12, 16.84], [-0.74, 4.77, 17.63], [-8.75, 7.87, 17.8], [1.91, 6.34, 18.09], [0.26, 3.44, 18.19], [-10.41, 7.62, 18.29], [-1.36, 6.09, 18.57], [-8.13, 9.2, 18.75], [1.3, 3.85, 19.54], [-1.17, 5.61, 20.25], [-8.02, 7.34, 21.15], [1.14, 3.32, 21.2], [-10.36, 8.88, 21.56], [-9.52, 13.03, 21.65], [-0.5, 3.11, 21.74], [-8.69, 8.67, 22.03], [-10.59, 11.74, 22.14], [-1.12, 6.56, 22.86], [-8.44, 8.27, 23.72], [-10.42, 10.1, 24.39], [-1.35, 5.99, 24.47], [-0.52, 4.46, 24.73], [-9.49, 8.74, 25.03], [-10.28, 12.88, 24.97], [1.13, 4.3, 25.28], [-10.74, 7.49, 25.19], [-8.79, 8.94, 26.58], [-0.94, 9.01, 6.68], [-5.37, 4.03, 7.39], [1.49, 7.06, 8.78], [-2.61, 5.78, 7.97], [-4.32, 2.66, 7.83], [-5.11, 6.81, 8.52], [-5.93, 5.26, 8.42], [-0.54, 1.62, 8.83], [-3.53, 3.35, 9.31], [-5.96, 4.8, 10.13], [-3.12, 6.72, 10.73], [-3.77, 2.75, 10.91], [-0.46, 8.3, 11.21], [-2.12, 5.28, 11.37], [-2.89, 9.54, 11.59], [-1.31, 1.0, 11.8], [-3.2, 4.05, 11.94], [-6.1, 5.78, 12.73], [1.3, 7.54, 13.44], [-3.2, 2.19, 14.22], [-6.29, 5.3, 14.4], [-5.49, 3.77, 14.69], [0.26, 7.95, 14.78], [-3.02, 5.05, 14.88], [-3.83, 3.52, 15.17], [-5.66, 6.62, 15.34], [-1.17, 1.27, 16.13], [-3.63, 3.04, 16.84], [-5.66, 4.77, 17.63], [-1.36, 0.79, 17.8], [-3.02, 6.34, 18.09], [-4.66, 3.44, 18.19], [-0.56, 7.62, 18.29], [-6.29, 6.09, 18.57], [-0.74, 2.12, 18.75], [-3.63, 3.85, 19.54], [-6.1, 5.61, 20.25], [1.8, 7.36, 21.44], [-3.8, 3.38, 21.2], [-3.0, 1.87, 21.57], [-2.2, 6.05, 21.57], [-5.45, 3.14, 21.7], [-1.38, 1.67, 22.19], [-3.12, 4.68, 22.14], [-6.08, 6.21, 23.11], [-1.4, 1.58, 23.94], [-3.46, 2.9, 25.74], [-6.28, 6.07, 24.83], [-5.41, 4.77, 25.65], [-2.31, 1.58, 25.41], [-3.04, 5.66, 24.7], [-3.68, 4.67, 25.97], [-0.75, 7.15, 25.64], [-1.34, 1.45, 26.84], [-3.43, 8.91, 44.41], [-3.13, 3.84, 44.42], [-3.28, 6.38, 44.52], [-2.04, 1.96, 42.47], [-2.06, 7.26, 42.47], [-4.51, 2.84, 42.52], [-3.28, 9.03, 40.39], [-3.27, 3.74, 40.39], [-3.28, 6.38, 40.38], [-2.05, 1.95, 38.32], [-2.04, 7.27, 38.32], [-4.51, 2.84, 38.32], [-3.28, 9.03, 36.23], [-3.27, 3.73, 36.23], [-3.28, 6.38, 36.23], [-2.05, 1.95, 34.14], [-2.04, 7.27, 34.14], [-4.51, 2.84, 34.14], [-3.33, 9.0, 32.0], [-3.36, 3.72, 32.01], [-3.33, 6.32, 32.04], [-2.33, 1.78, 30.32], [-2.09, 7.17, 29.96], [-4.62, 2.66, 29.92], [-2.24, 9.37, 27.28], [-1.2, 3.18, 27.53], [-2.73, 5.25, 27.98], [-8.35, 5.37, 44.41], [-5.6, 7.38, 44.42], [-5.74, 9.92, 44.52], [-4.5, 5.5, 42.47], [-4.52, 10.8, 42.47], [-6.97, 6.38, 42.52], [-8.21, 5.49, 40.39], [-5.73, 7.28, 40.39], [-5.74, 9.92, 40.38], [-4.51, 5.49, 38.32], [-4.51, 10.81, 38.32], [-6.97, 6.38, 38.32], [-8.21, 5.49, 36.23], [-5.74, 7.27, 36.23], [-5.74, 9.92, 36.23], [-4.51, 5.49, 34.14], [-4.51, 10.81, 34.14], [-6.97, 6.38, 34.14], [-8.13, 5.52, 31.98], [-5.71, 7.31, 31.94], [-5.7, 9.98, 32.02], [-4.51, 5.28, 29.85], [-4.47, 11.02, 29.78], [-6.77, 6.56, 29.77], [-8.33, 7.1, 27.16], [-5.09, 7.91, 27.54], [-6.04, 10.38, 27.94], [-10.82, 8.91, 44.41], [-8.06, 10.92, 44.42], [-10.67, 6.38, 44.52], [-6.97, 9.04, 42.47], [-9.45, 7.26, 42.47], [-9.44, 9.92, 42.52], [-10.67, 9.03, 40.39], [-8.19, 10.82, 40.39], [-10.67, 6.38, 40.38], [-6.97, 9.03, 38.32], [-9.43, 7.27, 38.32], [-9.44, 9.92, 38.32], [-10.67, 9.03, 36.23], [-8.2, 10.81, 36.23], [-10.67, 6.38, 36.23], [-6.97, 9.03, 34.14], [-9.43, 7.27, 34.14], [-9.44, 9.92, 34.14], [-10.67, 8.97, 32.11], [-8.14, 10.86, 32.12], [-10.63, 6.37, 32.15], [-7.07, 9.1, 29.99], [-9.36, 7.24, 30.1], [-9.4, 9.91, 30.22], [-10.07, 8.89, 28.01], [-8.52, 10.87, 27.29], [-10.64, 6.49, 28.2], [-0.96, 5.37, 44.41], [1.79, 7.38, 44.42], [-0.81, 2.84, 44.52], [-9.43, 12.58, 42.47], [0.41, 3.72, 42.47], [0.42, 6.38, 42.52], [-0.82, 5.49, 40.39], [1.66, 7.28, 40.39], [-0.81, 2.84, 40.38], [-9.44, 12.57, 38.32], [0.42, 3.73, 38.32], [0.42, 6.38, 38.32], [-0.82, 5.49, 36.23], [1.65, 7.27, 36.23], [-0.81, 2.84, 36.23], [-9.44, 12.57, 34.14], [0.42, 3.73, 34.14], [0.42, 6.38, 34.14], [-0.9, 5.51, 32.1], [1.71, 7.25, 32.08], [-0.85, 2.85, 32.04], [-9.41, 12.59, 29.98], [0.63, 3.91, 30.25], [0.35, 6.44, 30.14], [0.28, 6.78, 27.55], [-12.1, 7.54, 26.54], [1.11, 4.09, 27.54]], "relaxed_positions_A": [[-5.87, 9.01, 6.68], [-7.84, 11.11, 7.39], [-3.44, 7.06, 8.78], [-7.54, 5.78, 7.97], [-6.79, 9.74, 7.83], [-10.03, 6.81, 8.52], [-8.39, 12.34, 8.42], [-3.0, 8.7, 8.83], [-5.99, 10.43, 9.31], [-8.42, 11.88, 10.13], [-8.05, 6.72, 10.73], [-6.24, 9.83, 10.91], [-5.39, 8.3, 11.21], [-7.05, 5.28, 11.37], [-7.82, 9.54, 11.59], [-3.77, 8.08, 11.8], [-5.66, 11.13, 11.94], [-8.56, 12.86, 12.73], [-3.63, 7.54, 13.44], [-5.66, 9.28, 14.22], [-8.75, 12.38, 14.4], [-7.95, 10.85, 14.69], [-4.66, 7.95, 14.78], [-7.95, 5.05, 14.88], [-6.29, 10.6, 15.17], [-10.59, 6.62, 15.34], [-3.63, 8.36, 16.13], [-6.1, 10.12, 16.84], [-8.13, 11.85, 17.63], [-3.83, 7.87, 17.8], [-7.95, 6.34, 18.09], [-7.13, 10.52, 18.19], [-5.49, 7.62, 18.29], [-8.75, 13.17, 18.57], [-3.2, 9.2, 18.75], [-6.1, 10.93, 19.54], [-8.56, 12.69, 20.25], [-3.24, 7.36, 21.05], [-6.29, 10.46, 21.21], [-5.48, 8.94, 21.57], [-7.07, 5.98, 21.66], [-7.94, 10.21, 21.68], [-3.82, 8.7, 22.01], [-8.11, 4.68, 22.16], [-8.26, 13.15, 22.86], [-3.59, 8.25, 23.68], [-5.31, 10.2, 24.64], [-8.53, 12.97, 24.57], [-7.78, 11.55, 25.27], [-4.48, 8.72, 25.13], [-7.89, 5.83, 25.51], [-6.09, 11.26, 25.81], [-5.8, 7.56, 25.55], [-3.6, 8.56, 26.57], [-10.79, 9.01, 6.68], [-0.45, 4.03, 7.39], [-8.36, 7.06, 8.78], [-10.0, 12.87, 7.97], [0.6, 2.66, 7.83], [-0.18, 6.81, 8.52], [-1.0, 5.26, 8.42], [-7.93, 8.7, 8.83], [-10.92, 10.43, 9.31], [-1.03, 4.8, 10.13], [1.8, 6.72, 10.73], [-11.16, 9.83, 10.91], [-10.31, 8.3, 11.21], [-9.51, 12.36, 11.37], [-0.42, 2.46, 11.59], [-8.7, 8.08, 11.8], [-10.59, 11.13, 11.94], [-1.17, 5.78, 12.73], [-8.56, 7.54, 13.44], [-10.59, 9.28, 14.22], [-1.36, 5.3, 14.4], [-0.56, 3.77, 14.69], [-9.59, 7.95, 14.78], [-10.41, 12.13, 14.88], [1.1, 3.52, 15.17], [-0.74, 6.62, 15.34], [-8.56, 8.36, 16.13], [-11.02, 10.12, 16.84], [-0.74, 4.77, 17.63], [-8.75, 7.87, 17.8], [1.91, 6.34, 18.09], [0.26, 3.44, 18.19], [-10.41, 7.62, 18.29], [-1.36, 6.09, 18.57], [-8.13, 9.2, 18.75], [1.3, 3.85, 19.54], [-1.17, 5.61, 20.25], [-8.02, 7.34, 21.13], [1.14, 3.32, 21.21], [-10.35, 8.89, 21.53], [-9.52, 13.04, 21.66], [-0.51, 3.11, 21.72], [-8.7, 8.67, 22.04], [-10.59, 11.76, 22.13], [-1.12, 6.57, 22.84], [-8.43, 8.24, 23.72], [-10.37, 10.1, 24.36], [-1.33, 5.97, 24.45], [-0.48, 4.45, 24.65], [-9.47, 8.75, 25.04], [-10.26, 12.89, 24.93], [1.17, 4.3, 25.26], [-10.75, 7.51, 25.17], [-8.77, 8.93, 26.59], [-0.94, 9.01, 6.68], [-5.37, 4.03, 7.39], [1.49, 7.06, 8.78], [-2.61, 5.78, 7.97], [-4.32, 2.66, 7.83], [-5.11, 6.81, 8.52], [-5.93, 5.26, 8.42], [-0.54, 1.62, 8.83], [-3.53, 3.35, 9.31], [-5.96, 4.8, 10.13], [-3.12, 6.72, 10.73], [-3.77, 2.75, 10.91], [-0.46, 8.3, 11.21], [-2.12, 5.28, 11.37], [-2.89, 9.54, 11.59], [-1.31, 1.0, 11.8], [-3.2, 4.05, 11.94], [-6.1, 5.78, 12.73], [1.3, 7.54, 13.44], [-3.2, 2.19, 14.22], [-6.29, 5.3, 14.4], [-5.49, 3.77, 14.69], [0.26, 7.95, 14.78], [-3.02, 5.05, 14.88], [-3.83, 3.52, 15.17], [-5.66, 6.62, 15.34], [-1.17, 1.27, 16.13], [-3.63, 3.04, 16.84], [-5.66, 4.77, 17.63], [-1.36, 0.79, 17.8], [-3.02, 6.34, 18.09], [-4.66, 3.44, 18.19], [-0.56, 7.62, 18.29], [-6.29, 6.09, 18.57], [-0.74, 2.12, 18.75], [-3.63, 3.85, 19.54], [-6.1, 5.61, 20.25], [1.8, 7.36, 21.4], [-3.8, 3.38, 21.2], [-2.99, 1.87, 21.54], [-2.2, 6.06, 21.57], [-5.46, 3.14, 21.69], [-1.38, 1.66, 22.17], [-3.12, 4.68, 22.13], [-6.06, 6.22, 23.08], [-1.4, 1.56, 23.92], [-3.48, 2.87, 25.67], [-6.27, 6.06, 24.81], [-5.4, 4.75, 25.59], [-2.31, 1.57, 25.4], [-3.02, 5.64, 24.65], [-3.67, 4.65, 25.93], [-0.74, 7.13, 25.62], [-1.34, 1.44, 26.82], [-3.41, 8.92, 44.45], [-3.12, 3.85, 44.45], [-3.26, 6.38, 44.56], [-2.03, 1.97, 42.51], [-2.04, 7.27, 42.51], [-4.5, 2.85, 42.55], [-3.27, 9.04, 40.43], [-3.25, 3.74, 40.43], [-3.26, 6.39, 40.41], [-2.03, 1.96, 38.35], [-2.03, 7.28, 38.35], [-4.5, 2.85, 38.35], [-3.27, 9.04, 36.26], [-3.26, 3.74, 36.26], [-3.26, 6.39, 36.26], [-2.03, 1.96, 34.17], [-2.03, 7.28, 34.17], [-4.5, 2.85, 34.17], [-3.32, 9.02, 32.05], [-3.34, 3.73, 32.06], [-3.32, 6.33, 32.04], [-2.29, 1.8, 30.32], [-2.06, 7.22, 30.05], [-4.61, 2.67, 29.94], [-2.28, 9.42, 27.34], [-1.16, 3.14, 27.52], [-2.69, 5.21, 27.92], [-8.34, 5.38, 44.45], [-5.58, 7.39, 44.45], [-5.73, 9.93, 44.56], [-4.49, 5.51, 42.51], [-4.51, 10.81, 42.51], [-6.96, 6.39, 42.55], [-8.2, 5.5, 40.43], [-5.72, 7.28, 40.43], [-5.73, 9.93, 40.41], [-4.5, 5.5, 38.35], [-4.49, 10.82, 38.35], [-6.96, 6.39, 38.35], [-8.19, 5.5, 36.26], [-5.73, 7.28, 36.26], [-5.73, 9.93, 36.26], [-4.5, 5.5, 34.17], [-4.49, 10.82, 34.17], [-6.96, 6.39, 34.17], [-8.15, 5.52, 32.06], [-5.71, 7.31, 31.95], [-5.69, 10.0, 32.02], [-4.47, 5.29, 29.86], [-4.47, 11.05, 29.82], [-6.73, 6.58, 29.7], [-8.25, 7.1, 27.19], [-5.06, 7.87, 27.58], [-5.99, 10.38, 27.91], [-10.8, 8.92, 44.45], [-8.05, 10.93, 44.45], [-10.66, 6.38, 44.56], [-6.95, 9.05, 42.51], [-9.43, 7.27, 42.51], [-9.42, 9.93, 42.55], [-10.66, 9.04, 40.43], [-8.18, 10.83, 40.43], [-10.66, 6.39, 40.41], [-6.96, 9.04, 38.35], [-9.42, 7.28, 38.35], [-9.42, 9.93, 38.35], [-10.66, 9.04, 36.26], [-8.19, 10.82, 36.26], [-10.66, 6.39, 36.26], [-6.96, 9.04, 34.17], [-9.42, 7.28, 34.17], [-9.42, 9.93, 34.17], [-10.63, 8.97, 32.12], [-8.15, 10.86, 32.13], [-10.62, 6.38, 32.15], [-7.05, 9.1, 30.03], [-9.33, 7.21, 30.08], [-9.39, 9.92, 30.18], [-10.09, 8.86, 28.0], [-8.5, 10.87, 27.45], [-10.58, 6.44, 28.13], [-0.95, 5.38, 44.45], [1.81, 7.39, 44.45], [-0.8, 2.84, 44.56], [-9.42, 12.59, 42.51], [0.42, 3.73, 42.51], [0.43, 6.39, 42.55], [-0.81, 5.5, 40.43], [1.67, 7.28, 40.43], [-0.8, 2.85, 40.41], [-9.43, 12.58, 38.35], [0.43, 3.74, 38.35], [0.43, 6.39, 38.35], [-0.8, 5.5, 36.26], [1.67, 7.28, 36.26], [-0.8, 2.85, 36.26], [-9.43, 12.58, 34.17], [0.43, 3.74, 34.17], [0.43, 6.39, 34.17], [-0.88, 5.52, 32.13], [1.71, 7.26, 32.11], [-0.83, 2.86, 32.05], [-9.38, 12.65, 29.97], [0.66, 3.92, 30.31], [0.36, 6.45, 30.13], [0.2, 6.74, 27.55], [-12.12, 7.48, 26.53], [1.12, 4.1, 27.51]], "largest_force_eV_per_A": 0.056}, "notes_on_the_results": {"warnings": ["Alone, the slab of GeO₂ has states deep in its gap, as a face that isn't fully reconstructed does. Its bare levels, the dipole and the work may therefore be far from a real surface's, and so may the line-up where the crystals hardly bond.", "The joined cell has rearranged, moving an atom of O in GeO₂ by 1.3 Å and an atom of Se in Li₂Se by 2.3 Å, and another search could end elsewhere.", "The crystals have begun to react or mix, and the values include that. These atoms have lost at least half of their shortest bonds to their own crystal, and are bonded to the other: 2 Li of Li₂Se (from Se to O).", "Alone, the slab of GeO₂ has rearranged, moving an atom of O by 2.0 Å. Its bare levels are that slab's, and the work is measured against it.", "The method joins the film to the table's slab again only where under 0.5 J/m² of work is left, so this joined cell is the search's own, and may not be the lowest. A lower one would have a higher work, and could have another line-up and dipole.", "The comparison with measurements had each search's own bare slabs and joined cell, so it doesn't test a work that is found this way."]}, "run_times": ["structure search with the learned potential PET-MAD and D3 (270 atoms): 971 s on 16 vCPUs (AMD EPYC).", "r²SCAN+rVV10 potentials and edges of a bulk crystal in our DFT code, 2 runs (3 to 9 atoms): 4 to 9 s each on 16 vCPUs (AMD EPYC).", "HSE06 band edges of a bulk crystal in our DFT code, 2 runs (3 to 9 atoms): 5 to 9 s each on 16 vCPUs (AMD EPYC).", "r²SCAN+rVV10 relaxation of a slab in our DFT code, 3 runs (108 to 270 atoms): 37 to 1,347 s each on 16 vCPUs (AMD EPYC, Intel Xeon).", "r²SCAN+rVV10 single point of a slab in our DFT code, 3 runs (108 to 270 atoms): 78 to 469 s each on 16 vCPUs (Intel Xeon).", "r²SCAN+rVV10 single point of the table's slab in our DFT code (162 atoms): 228 s on 16 vCPUs (Intel Xeon).", "HSE06 band edges of GeO₂, at listed points and over the zone, in our DFT code (9 atoms): 12 s on 16 vCPUs (Intel Xeon).", "HSE06 band edges of Li₂Se, at listed points and over the zone, in our DFT code (3 atoms): 9 s on 16 vCPUs (AMD EPYC)."]}